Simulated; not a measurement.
{"formula": "Sn5F12", "space_group": "P2_1/c", "property": "effective masses", "method": {"name": "r²SCAN without spin–orbit coupling or phonons, as the bare bands' conductivity masses, averaged over each edge's carriers at 300 K", "program": "The DFT code and BoltzTraP2 26.3.1", "known_error": "In our tests against HSE06 with spin–orbit coupling, r²SCAN's mean masses were 8% off for the electrons of 12 semiconductors and 13% off for the holes of nine, which were mostly too light."}, "notes": ["A carrier's mass is the harmonic mean over directions.", "The distance to the next band is the least at one k-point, among the states within 0.1 eV of the edge.", "Coordinates of k are in the reciprocal axes of the conventional cell.", "The remaining notes are on the crystal's structure and ground state.", "The gap of a halide in r²SCAN is typically 25 to 35% too narrow, by our tests."], "values": {"electron_mass_mₑ": 1.6, "electron_masses_by_direction_mₑ": {"along b": 1.0, "along c": 1.2, "normal to the bc plane": 12}, "electron_density_of_states_mass_mₑ": 4.2, "effective_density_of_conduction_states_at_300_K_per_cm3": 2.2e+20, "conduction_bottom_at": "near k = (0.24, 0.44, −0.47)", "distance_to_the_next_conduction_band_eV": 0.0, "hole_mass_mₑ": 3.0, "hole_masses_by_direction_mₑ": {"at 6° from [10−1]": 1.5, "at 12° from [101]": 3.6, "along b": 17}, "hole_density_of_states_mass_mₑ": 6.0, "effective_density_of_valence_states_at_300_K_per_cm3": 3.7e+20, "valence_top_at": "near k = (0.44, 0.04, −0.5)", "distance_to_the_next_valence_band_eV": 0.0}, "structure": {"cell": {"a": 8.947, "b": 7.901, "c": 8.061, "beta": 95.1}, "sites": [["Sn", "2a", 0, 0, 0], ["Sn", "4e", 0.2017, 0.0561, 0.5977], ["Sn", "4e", 0.4096, 0.6285, 0.6722], ["F", "4e", 0.0613, 0.1352, 0.1958], ["F", "4e", 0.1407, 0.6805, 0.5892], ["F", "4e", 0.1709, 0.0984, 0.8884], ["F", "4e", 0.3384, 0.555, 0.8995], ["F", "4e", 0.3546, 0.6175, 0.2352], ["F", "4e", 0.3892, 0.2109, 0.6612]], "relaxed_in": "r²SCAN", "starting_structure": "a guess, made by putting other elements into another crystal's structure, and relaxing or resizing it with learned potentials"}, "ground_state": {"method": "r²SCAN", "program": "dft", "energy_above_hull_meV_per_atom": 8, "magnetic_order": "none"}, "run_times": {"this_property": ["r²SCAN single point with band energies, 6 runs (34 atoms, 3×3×3 k-mesh): from 9 s (bands at 2 k-points) to 60 s (bands at 320 k-points) on 16 vCPUs (AMD EPYC), summing to 3.8 min.", "BoltzTraP2, band interpolation and Boltzmann transport (34 atoms, 6 bands, 483 irreducible k-points): 5 s on 4 vCPUs (AMD EPYC).", "Together these used 61 vCPU-minutes."]}}